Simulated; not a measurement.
{"reaction": "WHF5 + AlH3 → WH2F4 + AlH2F", "what": "Exchange of ligands in the gas: F on W changes places with H on the Al of AlH3.", "about": "One reaction of two uncharged molecules in the gas. The first is a precursor for atomic layer or chemical vapour deposition, a fragment of one or the product of its earlier exchanges, and the other a co-reactant, etchant, by-product or radical that it may meet. Such reactions run where doses overlap, and are only analogues of those on a surface. The reaction was listed by rule, so the same pair may react faster in another way, and its molecules may never have been made. Each is taken as a monomer, though some, such as BH3 and many of Al's, dimerise. Formulas show which atoms are joined, and no multiple bonds.", "method": {"program": "PySCF 2.15.1, in Gaussian basis sets with density fitting. Elements beyond Kr have scalar-relativistic core potentials, and lighter ones no relativity.", "search": "The learned potential OrbMol-v2 searched each molecule's shapes, conformers and spins. It sought the path from random guesses with the bonds half made, and by drawing the free molecules together, and followed each saddle down on both sides. Isomers of one complex are taken to interconvert freely.", "structures": "The lowest few forms of each molecule and the lowest path's saddles were relaxed in ωB97X-D3(BJ), in def2-TZVP with def2-SVP on C and H. So were that path's intermediates, and the reactants' complex and the deepest one where the potential binds them by over 34 kJ/mol, in one whole spin. That functional also gave the harmonic vibrations (by finite differences), the dipoles, the Mayer bond orders and the Hirshfeld charges, whose free atoms are spherical, spin-restricted Hartree–Fock ones. A structure that is marked as repeated is ωB97X-V's instead, as are its vibrations.", "energies": "Single points on those structures in def2-TZVPD, with no counterpoise correction. ωB97M-V is the main method, and each molecule has the spin that is lowest in it. Open shells are unrestricted, and so is a singlet saddle, pair's complex or molecule with a partly filled d shell, where ωB97X-D3(BJ) finds that lower. Those states were tested for stability only in that functional, from which the others start. The d⁰ molecules of Cr, Ru and Os were tested too, unless a doubt says otherwise, but are taken as open shells only where all four functionals prefer that by 8 kJ/mol or more, since exact exchange favours it. Other singlet molecules are restricted and untested. r²SCAN has no exact exchange, and usually puts barriers too low. Spin–orbit coupling is left out, but for the levels of free O, OH and halogen atoms, which are from separate first-order PBE0 runs in our DFT code.", "CCSD(T)": "On restricted Hartree–Fock orbitals with a frozen core, in def2-TZVPP, plus MP2's change on going to def2-QZVPP. It isn't extrapolated to a complete basis. Transition metals' outer s and p shells, and the d shells of Ga to Br and In to I, are correlated in these valence bases with no counterpoise correction, which overbinds their saddles and complexes (by up to 26 kJ/mol, or 39%, in a few tests in MP2).", "thermal_terms": "Ideal gases at 1 bar, of rigid rotors with unscaled harmonic vibrations, each in one conformer. The entropy of modes under about 100 cm⁻¹ is damped by Grimme's formula. All the methods share these terms.", "rates": "Transition-state theory from the free reactants over each saddle, with Eckart's tunnelling. That is in series with their meeting, as hard spheres 5 Å across, and with the products' parting, by detailed balance with such a meeting (or for a single product, with its falling apart at kT/h). They're forward rates, in the limit of high pressure, with any complex in a steady state. An error of 10 kJ/mol changes one eightfold at 300 °C. The shared entropies' error can be tenfold too, and isn't in the spread."}, "known_errors": ["Against measurements on small molecules, ωB97M-V missed three of our five marks. Its reaction enthalpies are off by 7 kJ/mol on average (8%) in 27 cases with no transition metal, which passed, and by 20 (24%) in 14 with one, which missed. Its 16 rates of abstraction are off threefold on average, which passed. Its 12 other rates are off twentyfold, and their changes between like cases by 106%, which missed. The worst are its only two of transition metals: Ti(NMe2)4 with NH3 is ten million times too slow, for no known reason, and Fe(CO)4 with H2, which changes spin, 20,000 times too fast. Its 20 activation energies are off by 7 kJ/mol (42%), which missed. In that order CCSD(T), which lacks that Ti case, is off by 6%, 16%, elevenfold, eightfold and 21%. Four more cases have no calculated rate. Nearly all the rates are of silanes and germanes, and none is of Mo, W, Ru, Rh or Ir, nor of an exchange between centres, a silylation, an addition to an oxo or a transfer of O.", "In 47 random cases with a rate, most of them small, a separate search from other random starts gave one over ten times higher in 1 (2%), by 300,000 times, and over ten times lower in 2.", "DFT refines only the potential's lowest saddle for a stage, unless that fails. "], "molecules": {"WHF5": {"spin": "singlet", "reacting_bonds": ["W–F 1.84 Å, order 1.08"], "charges_e": ["W +0.91"], "dipole_D": 0.73, "symmetry_number": 1}, "AlH3": {"spin": "singlet", "reacting_bonds": ["Al–H 1.59 Å, order 0.95"], "charges_e": ["Al +0.49"], "dipole_D": 0.0, "symmetry_number": 6}, "WH2F4": {"spin": "singlet", "reacting_bonds": ["W–H 1.67 Å, order 0.94"], "charges_e": ["W +0.83"], "dipole_D": 0.91, "symmetry_number": 2}, "AlH2F": {"spin": "singlet", "reacting_bonds": ["Al–F 1.66 Å, order 1.08"], "charges_e": ["Al +0.61"], "dipole_D": 1.37, "symmetry_number": 2}}, "reaction_enthalpy_at_298_K_kJ_mol": {"ωB97M-V": -99.8, "PW6B95-D3(BJ)": -99.1, "PBE0-D3(BJ)": -97.3, "r²SCAN-D4": -85.1, "CCSD(T)": -107.1, "range": "22.0 kJ/mol, 23% of their mean size", "signs": "agree"}, "of_which_zero_point_kJ_mol": 7.7, "reaction_entropy_at_298_K_J_mol_K": 4.5, "ωB97M-V_reaction_free_energy_at_1_bar_kJ_mol": {"100 °C": -101.7, "200 °C": -102.4, "300 °C": -103.0, "400 °C": -103.7}, "paths": [{"whole_spin": "singlet", "tries": 64, "path": "The lowest found. A lower one may exist.", "stages": [{"repeated": "So it was repeated in ωB97X-V, which gave any structure and vibrations here.", "no_saddle_in_DFT": "On the potential the free reactants can fall together into an intermediate with both the old and the new bonds with no barrier. ωB97X-V single points at 22 places on that approach, from +0 to -177 kJ/mol over those molecules in their lowest spins (with the zero of the first run), rise by 4 kJ/mol, so there may be a barrier of up to about that, but a search from their top found no saddle of this reaction."}, {"saddle_between": "an intermediate with both the old and the new bonds and the products' complex, by descents in DFT", "imaginary_mode_cm-1": "209i", "enthalpy_over_the_free_reactants_at_298_K_kJ_mol": {"ωB97M-V": -153.7, "PW6B95-D3(BJ)": -159.5, "PBE0-D3(BJ)": -151.0, "r²SCAN-D4": -146.9, "CCSD(T)": -161.3, "range": "14.4 kJ/mol, 9% of their mean size", "signs": "agree"}, "of_which_zero_point_kJ_mol": 17.0, "entropy_at_298_K_J_mol_K": -173.8, "parting": ["W–F 2.15 Å, order 0.37", "Al–H 2.01 Å, order 0.16"], "forming": ["W–H 1.74 Å, order 0.74", "Al–F 1.77 Å, order 0.70"], "other_bonds_between_the_two": ["W–Al 2.93 Å, order 0.14", "F–Al 2.40 Å, order 0.15"], "charge_on_the_first_reactants_atoms_e": -0.12, "structure_Å": "W 0.00 0.00 0.00; F 1.43 0.40 1.14; F -0.81 -1.58 0.43; F -1.09 0.61 1.75; F -0.03 1.91 -0.13; F 1.24 -0.96 -1.00; H -0.43 0.27 -1.60; Al -2.18 1.73 0.92; H -1.94 3.25 1.22; H -3.59 1.08 0.65; H -1.62 0.42 -0.48"}], "lowest_complexes_found": [{"what": "the products' complex", "enthalpy_over_the_free_reactants_at_298_K_kJ_mol": {"ωB97M-V": -255.0, "PW6B95-D3(BJ)": -246.7, "PBE0-D3(BJ)": -238.4, "r²SCAN-D4": -232.5, "range": "22.5 kJ/mol, 9% of their mean size", "signs": "agree"}, "entropy_at_298_K_J_mol_K": -161.3, "parting": ["W–F 2.13 Å, order 0.33", "Al–H 4.00 Å, order 0.00"], "forming": ["W–H 1.67 Å, order 0.90", "Al–F 1.82 Å, order 0.61"], "other_bonds_between_the_two": ["F–Al 1.83 Å, order 0.59"], "charge_on_the_first_reactants_atoms_e": -0.1}, {"what": "an intermediate with both the old and the new bonds", "enthalpy_over_the_free_reactants_at_298_K_kJ_mol": {"ωB97M-V": -171.8, "PW6B95-D3(BJ)": -176.4, "PBE0-D3(BJ)": -172.5, "r²SCAN-D4": -171.8, "range": "4.6 kJ/mol, 3% of their mean size", "signs": "agree"}, "entropy_at_298_K_J_mol_K": -161.6, "parting": ["W–F 2.12 Å, order 0.39", "Al–H 1.82 Å, order 0.27"], "forming": ["W–H 1.79 Å, order 0.62", "Al–F 1.78 Å, order 0.67"], "other_bonds_between_the_two": ["W–Al 2.93 Å, order 0.19"], "charge_on_the_first_reactants_atoms_e": -0.11}, {"what": "the reactants' complex", "enthalpy_over_the_free_reactants_at_298_K_kJ_mol": {"ωB97M-V": -92.4, "PW6B95-D3(BJ)": -105.7, "PBE0-D3(BJ)": -106.2, "r²SCAN-D4": -110.1, "range": "17.7 kJ/mol, 17% of their mean size", "signs": "agree"}, "entropy_at_298_K_J_mol_K": -166.6, "parting": ["W–F 1.84 Å, order 1.08", "Al–H 1.72 Å, order 0.37"], "forming": ["W–H 1.82 Å, order 0.53", "Al–F 3.03 Å, order 0.00"], "other_bonds_between_the_two": ["W–Al 2.88 Å, order 0.37", "H–Al 1.72 Å, order 0.37"], "charge_on_the_first_reactants_atoms_e": -0.1}]}], "rates": {"°C": [100, 200, 300, 400], "log10_rate_constant_cm3_per_molecule_and_s": {"ωB97M-V": [-9.4, -9.3, -9.3, -9.2], "PW6B95-D3(BJ)": [-9.4, -9.3, -9.3, -9.2], "PBE0-D3(BJ)": [-9.4, -9.3, -9.3, -9.2], "r²SCAN-D4": [-9.4, -9.3, -9.3, -9.2], "CCSD(T)": [-9.4, -9.3, -9.3, -9.2], "range": [0.0, 0.0, 0.0, 0.0]}, "ωB97M-V_log10_chance_per_collision": [0.0, 0.0, 0.0, 0.0], "ωB97M-V_limited_at_300_°C_by": "the reactants' meeting, so this is only a ceiling, and the need to line up can make the real rate far lower", "ωB97M-V_tunnelling_factor_at_the_highest_saddle": [1.0, 1.0, 1.0, 1.0]}, "doubts": ["Some of these results are doubtful; see the notes after them."], "notes_on_the_results": {"doubts": ["A stage of the singlet path has no saddle in DFT, and its rate takes that stage to be no bottleneck.", "Its highest saddle lies below the free reactants in electronic energy, where transition-state theory overstates the rate.", "At 100 °C and 1 bar a complex's free energy in ωB97M-V is 93 kJ/mol under both the free reactants' and the products'. So once collisions have cooled it the pair can be held there, and the products may come far more slowly than this rate, which counts only free reactants."]}, "run_times": ["search over shapes, conformers and spins, with the learned potential OrbMol-v2, 4 runs (4 to 7 atoms): 10 to 25 s each on 4 vCPUs (AMD EPYC, Intel Xeon).", "ωB97X-D3(BJ) relaxations and vibrations, and single points in four functionals, in PySCF, 3 runs (7 atoms): 213 to 595 s each on 8 vCPUs (AMD EPYC, Intel Xeon).", "ωB97X-D3(BJ) relaxations and vibrations, and single points in four functionals, in PySCF, 2 runs (4 atoms): 15 to 22 s each on 4 vCPUs (AMD EPYC).", "search for a reaction's path, with the learned potential OrbMol-v2 (11 atoms): 148 s on 16 vCPUs (Intel Xeon).", "ωB97X-D3(BJ) single points along a path, and a saddle search from its top, in PySCF (11 atoms): 2,889 s on 8 vCPUs (AMD EPYC).", "ωB97X-V single points along a path, and a saddle search from its top, in PySCF (11 atoms): 2,191 s on 32 vCPUs (Intel Xeon).", "ωB97X-D3(BJ) saddle search and vibrations, and single points in four functionals, in PySCF (11 atoms): 2,381 s on 8 vCPUs (AMD EPYC).", "ωB97X-D3(BJ) relaxation of a complex, its vibrations, and single points in four functionals, in PySCF, 3 runs (11 atoms): 612 to 863 s each on 8 vCPUs (AMD EPYC).", "CCSD(T) in a triple-zeta basis, and MP2 in that and a quadruple-zeta one, in PySCF (11 atoms): 1,432 s on 16 vCPUs (AMD EPYC).", "CCSD(T) in a triple-zeta basis, and MP2 in that and a quadruple-zeta one, in PySCF, 2 runs (7 atoms): 315 to 506 s each on 8 vCPUs (AMD EPYC, Intel Xeon).", "CCSD(T) in a triple-zeta basis, and MP2 in that and a quadruple-zeta one, in PySCF, 2 runs (4 atoms): 7 to 49 s each on 4 vCPUs (AMD EPYC).", "search for forms with the ligands in other places, with the learned potential OrbMol-v2 (7 atoms): 34 s on 4 vCPUs (Intel Xeon)."]}